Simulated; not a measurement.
{"formula": "NiGaCr4Se8", "space_group": "F-43m", "property": "Bader charges", "method": {"name": "r²SCAN, with Bader's analysis of the density", "program": "our DFT code", "known_error": "In our tests on over 100 crystals, our DFT code's and VASP's mean charges of an element differed by 0.01 e in the median, and by about 0.3 e at most, in perchlorates, where our DFT code's match a calculation with all the electrons."}, "notes": ["A Bader charge is not an oxidation state: in a salt it's usually smaller, and in an alloy it also counts how the atoms share the space.", "Our own script averages the atoms' charges, and gives any maximum of the density on a bond between two like atoms of a non-metal or metalloid to those atoms.", "The remaining notes are on the crystal's structure and ground state.", "r²SCAN's large moments can open a gap in a chalcogenide or pnictide of Fe, Co or Ni that is really a metal, as FeSe is, though a real gap may also be over twice as wide.", "r²SCAN can choose the wrong magnetic order, or give one to a crystal that really has none."], "caution": "The crystal's structure or ground state is in some doubt; see the notes after the results.", "structure": {"cell": {"a": 10.452}, "sites": [["Ni", "4a", 0, 0, 0], ["Ga", "4c", 0.25, 0.25, 0.25], ["Cr", "16e", 0.6301, 0.6301, 0.6301], ["Se", "16e", 0.3843, 0.3843, 0.3843], ["Se", "16e", 0.8699, 0.8699, 0.8699]], "relaxed_in": "r²SCAN", "starting_structure": "a guess, made by putting other elements into another crystal's structure, and relaxing or resizing it with learned potentials"}, "values": {"mean_charges_e": {"Ni": 0.51, "Ga": 1.09, "Cr": 1.25, "Se": -0.83}, "mean_basin_volumes_Å3": {"Ni": 14.8, "Ga": 15.0, "Cr": 10.7, "Se": 26.6}}, "ground_state": {"method": "r²SCAN", "program": "our DFT code", "energy_above_hull_meV_per_atom": 1, "magnetic_order": "antiferromagnetic"}, "notes_on_the_results": {"notes": ["The remaining notes are on the crystal's structure and ground state.", "In its magnetic order, a distortion strains the crystal by up to 1.8% and shifts atoms by up to 0.07 Å, which is averaged out in the structure that is given."]}, "run_times": {"this_property": ["Our DFT code, r²SCAN single point with Bader charges (28 atoms, 64 k-points, spin-polarised): 1.8 min on 16 vCPUs (AMD EPYC)."]}}